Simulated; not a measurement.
{"series": "Single impacts of Ar on bare Ge(100), with buckled dimers (p(2×2)), along the normal, aimed at a point 0.1 Å from the highest Ge atom", "what_changes": "the impact's energy", "about": "These values are gathered from the members' own records, and the series may have further members that aren't given here. A pair of members is compared in the methods that have both. The methods disagree on it if two put it in opposite orders, each by more than any stated margin, and it's otherwise too close to tell if one is within that margin. Signs are counted likewise. A percentage is null where the mean size is within the margin. Agreement between methods doesn't show that they're right.", "quantities": [{"quantity": "the share of its energy that the projectile takes away, in %", "methods_and_checks": ["Each value is from one trajectory of a neutral atom into a slab at rest, by Born–Oppenheimer dynamics in VASP in the functional that is named. It hasn't been checked against measurements. The periodic cells are small, which can change what leaves and the damage. Such cells were tested against much larger ones with Ar, on a learned potential. Where either cell lost an atom off its top, both lost as many in about 70%. The counts of broken bonds differed by 28% of their mean. Bonds are judged by distance."], "members": [{"member": "15 eV", "note": "In r²SCAN: The Ar is reflected, and keeps 0.96 eV (6.4% of its energy). Nothing else leaves within 543 fs. Once relaxed, atoms of the slab that have moved by over 1 Å: 2 Ge (the deepest began 4.6 Å beneath the host's top), of which 1 took a like atom's place. The furthest move is 4.54 Å. Bonds between its remaining atoms that are broken: 5 Ge–Ge. New ones: 11 Ge–Ge (2.44 to 2.90 Å). Its own record lists a doubt.", "r²SCAN": 6.4}, {"member": "25 eV", "note": "In r²SCAN: The Ar is reflected, and keeps 1.89 eV (7.6% of its energy). Nothing else leaves within 509 fs. The impact reaches the slab's back, so the slab wasn't relaxed. Its own record lists a doubt.", "r²SCAN": 7.6}, {"member": "50 eV", "note": "In r²SCAN: The Ar is reflected, and keeps 4.33 eV (8.7% of its energy). Knocked out through the back: Ge and Ge. The impact reaches the slab's back, so the slab wasn't relaxed. Its own record lists a doubt.", "r²SCAN": 8.7}]}, {"quantity": "the projectile's greatest depth beneath the host's highest atom, in Å", "methods_and_checks": ["Each value is from one trajectory of a neutral atom into a slab at rest, by Born–Oppenheimer dynamics in VASP in the functional that is named. It hasn't been checked against measurements."], "members": [{"member": "15 eV", "note": "Its own record lists a doubt.", "r²SCAN": -1.39}, {"member": "25 eV", "note": "Its own record lists a doubt.", "r²SCAN": -1.26}, {"member": "50 eV", "note": "Its own record lists a doubt.", "r²SCAN": -1.11}]}, {"quantity": "the greatest kinetic energy of any of the slab's atoms, in eV", "methods_and_checks": ["Each value is from one trajectory of a neutral atom into a slab at rest, by Born–Oppenheimer dynamics in VASP in the functional that is named. It hasn't been checked against measurements."], "members": [{"member": "15 eV", "note": "Its own record lists a doubt.", "r²SCAN": 11.45}, {"member": "25 eV", "note": "Its own record lists a doubt.", "r²SCAN": 20.29}, {"member": "50 eV", "note": "Its own record lists a doubt.", "r²SCAN": 42.53}]}, {"quantity": "the potential energy at the step with the greatest force on the projectile, in eV", "methods_and_checks": ["Single points in VASP on structures from one r²SCAN trajectory for each member, counted from the slab at rest and the projectile far away. All the methods share those structures, and what an impact leaves is partly chance, so their agreement doesn't make a jump between members a trend. No such energy has been checked against a measurement."], "members": [{"member": "15 eV", "note": "Its own record lists a doubt.", "r²SCAN": 9.46, "r²SCAN+rVV10": 9.3, "PBEsol": 8.87, "RPBE": 9.88}, {"member": "25 eV", "note": "Its own record lists a doubt.", "r²SCAN": 15.85, "r²SCAN+rVV10": 15.7, "PBEsol": 15.14, "RPBE": 16.3}, {"member": "50 eV", "note": "Its own record lists a doubt.", "r²SCAN": 31.29, "r²SCAN+rVV10": 31.13, "PBEsol": 30.34, "RPBE": 31.76}], "agreement": {"margin": 0.2, "all methods": {"on_each_member's_sign": {"agree": 3, "disagree": 0}, "on_each_pair's_order": {"agree": 3, "disagree": 0}}, "r²SCAN+rVV10 against r²SCAN": {"on_each_member's_sign": {"agree": 3, "disagree": 0}, "on_each_pair's_order": {"agree": 3, "disagree": 0}, "mean_difference": -0.157, "mean_absolute_difference_as_percent_of_the_mean_size": 0.8, "mean_absolute_difference_in_changes_between_members_as_percent_of_their_mean_size": 0.0}, "PBEsol against r²SCAN": {"on_each_member's_sign": {"agree": 3, "disagree": 0}, "on_each_pair's_order": {"agree": 3, "disagree": 0}, "mean_difference": -0.75, "mean_absolute_difference_as_percent_of_the_mean_size": 4.0, "mean_absolute_difference_in_changes_between_members_as_percent_of_their_mean_size": 1.6}, "RPBE against r²SCAN": {"on_each_member's_sign": {"agree": 3, "disagree": 0}, "on_each_pair's_order": {"agree": 3, "disagree": 0}, "mean_difference": 0.447, "mean_absolute_difference_as_percent_of_the_mean_size": 2.4, "mean_absolute_difference_in_changes_between_members_as_percent_of_their_mean_size": 0.2}}}]}